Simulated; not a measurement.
{"material": "Pnnm RuP₂(101) on Ibam SiSe₂(010)", "family": "junctions of semiconductors and insulators", "design": {"substrate": "SiSe2", "film": "RuP2", "fit": 1}, "method": "One abrupt interface between two stoichiometric slabs in vacuum, at 0 K, with the film strained to the substrate. Indices are on the axes of each space group's standard setting. Each crystal was relaxed beforehand in r²SCAN+rVV10 in VASP. The learned potential PET-MAD ranked its faces and endings, and with D3 chose the arrangement, and but for magnetic metals and some other magnets set the film's thinning and inner displacements and each slab's far face, which DFT holds as they are. r²SCAN+rVV10 in our DFT code (PAW, 480 eV, dipole correction) relaxed up to 6 Å on each side of the interface, and the same atoms of each slab alone, for up to three pairs of endings. The values are those of the pair with the highest work of separation less the cost of its two cuts, which is the potential's less what the bare slabs gain in DFT. Band edges are those of the unstrained bulk crystals in HSE06, plus any spin–orbit shift from r²SCAN in VASP, lined up by the atoms' potentials in each slab's middle, and followed to the interface along any field there.", "check_against_measurements": {"summary": "The valence offsets were compared with published measurements on 103 pairs, whatever face was measured, and the conduction offsets on 40, many of them derived from measured gaps. They were 0.91 and 0.93 eV off (root mean square). Half of the valence offsets were within 0.38 eV, but 19 missed by over 1 eV, and the worst by 3.9 eV. Sorted afterwards, those with a face that is said to be made neutral by a partly filled plane, or with a warning of a field, did no better than predicting no change, and those with a gap of over 6 eV were about 1.2 eV off. The work and the dipole are unchecked. About a fifth of the library was added after this comparison: most of its magnets, ordered alloys and semimetals, every crystal of over 24 atoms, and those with Pr, Nd or a noble gas.", "properties": {"valence offset": {"bar": "missed, with a mean error in a change of 0.92 eV, against a bar of 0.35 and 1.76 for predicting no change", "least_change_taken_as_resolved": "0.95 eV"}, "conduction offset": {"bar": "missed, with a mean error in a change of 0.70 eV, against a bar of 0.35 and 1.42 for predicting no change", "least_change_taken_as_resolved": "0.95 eV"}}}, "known_limit": "Our DFT code often warns that a k-mesh, which is shifted off Γ, lacks the crystal's symmetry. For 107 bulk crystals with that warning, the HSE06 gaps were within 0.1 eV of VASP's. Its effect on the slabs is untested.", "warnings": ["Nothing tests how far the two crystals would react in time, or whether this interface could be grown. Other faces, endings or oxygen contents can give very different values."], "caution": "Some of these results are doubtful; see the notes after them.", "substrate": {"formula": "SiSe2", "space_group": "Ibam", "lattice_lengths_A": [6.008, 9.642, 5.851], "face": "(010)", "cells_in_the_ending": 1, "outer_planes_before_relaxing": "Se₂, Si₂ at 1.2 Å, Se₂ at 2.4 Å", "on_the_relaxed_bare_face": "each element's outermost atom lies at a depth of 0.0 Å for Se and 1.2 Å for Si", "hse06_gap_eV": 2.66, "r2scan_rvv10_gap_without_spin_orbit_coupling_eV": 2.04, "spin_orbit_coupling_included": true, "bare_ionisation_energy_eV": 6.22, "bare_electron_affinity_eV": 3.56}, "film": {"formula": "RuP2", "space_group": "Pnnm", "lattice_lengths_A": [5.105, 5.891, 2.889], "face": "(101)", "cells_in_the_ending": 1, "outer_planes_before_relaxing": "P₂, Ru₂ at 0.4 Å, P₂ at 0.8 Å, P₂ at 2.5 Å", "on_the_relaxed_bare_face": "each element's outermost atom lies at a depth of 0.0 Å for P and 0.4 Å for Ru", "note": "The lattice lengths are the unstrained crystal's, and the bare levels the strained film's.", "hse06_gap_eV": 1.05, "r2scan_rvv10_gap_without_spin_orbit_coupling_eV": 0.61, "spin_orbit_coupling_included": true, "bare_ionisation_energy_eV": 5.53, "bare_electron_affinity_eV": 4.49}, "fit": "1 cell of RuP₂(101) on 1 of SiSe₂(010), with [10-1] along [001], in 35.1 Å² and 78 atoms; the film is strained by +2.0% and −0.2% in the plane and +0.0% along its normal", "values": {"valence_offset_eV": 1.33, "conduction_offset_eV": -0.28, "work_of_separation_J_per_m2": 0.6, "shortest_distance_across_A": 2.53, "interface_dipole_eV": 0.65, "alignment": "straddling (type I), with the lower conduction edge in RuP₂ and the higher valence edge in RuP₂"}, "standard_errors": {}, "definitions": {"valence_offset_eV": "The film's valence edge less the substrate's.", "conduction_offset_eV": "The film's conduction edge less the substrate's.", "work_of_separation_J_per_m2": "The energy to part the interface into two relaxed slabs, with the film still strained.", "shortest_distance_across_A": "The shortest distance between an atom of the substrate and one of the film.", "interface_dipole_eV": "How far joining raises the film's levels against the substrate's, from where a common vacuum level puts them."}, "search": ["the learned potential PET-MAD, with D3's dispersion, relaxed 32 placings, and has a work of separation of 0.76 J/m² for this one", "SiSe₂ ends, before relaxing and in one cell of its face, in Se₂, Si₂ at 1.2 Å, Se₂ at 2.4 Å", "RuP₂ ends, before relaxing and in one cell of its face, in P₂, Ru₂ at 0.4 Å, P₂ at 0.8 Å, P₂ at 2.5 Å"], "other_endings": [], "bonding": "shortest distance across 2.53 Å (Ru–Se, the film's atom first); contacts within 1.17 times their covalent radii and 0.7 Å of both atoms' shortest: Ru–Se 5.7 per nm² at 2.53–2.59 Å", "structure": {"cell_A": [[5.851, 0.0, 0.0], [0.0, 6.008, 0.0], [0.0, 0.0, 53.76]], "symbols": "Se Se Si Si Se Se Se Se Si Si Se Se Se Se Si Si Se Se Se Se Si Si Se Se P P Ru Ru P P P P Ru Ru P P P P Ru Ru P P P P Ru Ru P P P P Ru Ru P P P P Ru Ru P P P P Ru Ru P P P P Ru Ru P P P P Ru Ru P P", "substrate_atoms": 24, "positions_from_the_learned_potential_A": [[5.85, 4.27, 7.04], [2.92, 1.77, 7.03], [4.39, 3.01, 8.26], [1.46, 3.01, 8.25], [5.85, 1.74, 9.46], [2.92, 4.28, 9.47], [2.93, 1.28, 11.92], [0.0, 4.73, 11.92], [1.46, 0.0, 13.12], [4.39, 0.0, 13.12], [2.93, 4.73, 14.31], [0.0, 1.28, 14.31], [0.0, 4.29, 16.74], [2.93, 1.72, 16.74], [4.39, 3.0, 17.94], [1.46, 3.0, 17.94], [0.0, 1.72, 19.13], [2.93, 4.29, 19.13], [2.92, 1.26, 21.53], [0.0, 4.75, 21.53], [1.46, 0.0, 22.74], [4.39, 0.0, 22.74], [2.93, 4.63, 23.88], [5.85, 1.39, 23.88], [1.66, 0.71, 46.73], [4.59, 5.31, 46.73], [2.43, 4.58, 46.34], [5.36, 1.43, 46.34], [3.16, 2.28, 46.23], [0.23, 3.74, 46.23], [0.23, 0.75, 44.34], [3.15, 5.26, 44.34], [0.93, 4.5, 43.92], [3.86, 1.52, 43.92], [1.66, 2.28, 43.54], [4.58, 3.73, 43.54], [4.63, 0.76, 41.84], [1.7, 5.26, 41.84], [5.34, 4.51, 41.44], [2.42, 1.5, 41.44], [0.21, 2.26, 41.03], [3.13, 3.75, 41.03], [3.21, 0.76, 39.33], [0.28, 5.26, 39.33], [3.92, 4.51, 38.92], [1.0, 1.5, 38.92], [4.64, 2.26, 38.52], [1.71, 3.75, 38.51], [1.79, 0.76, 36.82], [4.71, 5.26, 36.82], [2.5, 4.51, 36.41], [5.43, 1.5, 36.41], [3.22, 2.26, 36.0], [0.29, 3.75, 36.0], [0.37, 0.76, 34.3], [3.29, 5.26, 34.3], [1.08, 4.51, 33.89], [4.01, 1.5, 33.9], [1.8, 2.26, 33.49], [4.72, 3.75, 33.49], [4.8, 0.76, 31.79], [1.87, 5.26, 31.79], [5.51, 4.51, 31.38], [2.59, 1.5, 31.38], [0.38, 2.26, 30.98], [3.3, 3.75, 30.97], [3.34, 0.71, 29.29], [0.41, 5.3, 29.29], [4.06, 4.53, 28.88], [1.14, 1.48, 28.88], [4.74, 2.23, 28.44], [1.81, 3.78, 28.43], [2.02, 0.74, 26.74], [4.95, 5.27, 26.74], [2.78, 4.5, 26.4], [5.7, 1.51, 26.4], [3.52, 2.29, 26.27], [0.6, 3.72, 26.28]], "relaxed_positions_A": [[5.85, 4.27, 7.04], [2.92, 1.77, 7.03], [4.39, 3.01, 8.26], [1.46, 3.01, 8.25], [5.85, 1.74, 9.46], [2.92, 4.28, 9.47], [2.93, 1.28, 11.92], [0.0, 4.73, 11.92], [1.46, 0.0, 13.12], [4.39, 0.0, 13.12], [2.93, 4.73, 14.31], [0.0, 1.28, 14.31], [0.0, 4.29, 16.74], [2.93, 1.72, 16.74], [4.39, 3.0, 17.94], [1.46, 3.0, 17.94], [0.0, 1.72, 19.13], [2.93, 4.29, 19.13], [2.96, 1.26, 21.45], [0.0, 4.79, 21.58], [1.5, 0.06, 22.73], [4.4, 0.09, 22.77], [2.94, 4.66, 23.87], [5.9, 1.44, 23.87], [1.68, 0.67, 46.74], [4.61, 5.27, 46.73], [2.45, 4.54, 46.35], [5.38, 1.39, 46.35], [3.18, 2.24, 46.24], [0.25, 3.7, 46.24], [0.25, 0.72, 44.34], [3.17, 5.22, 44.34], [0.95, 4.46, 43.92], [3.88, 1.48, 43.92], [1.68, 2.24, 43.55], [4.6, 3.7, 43.54], [4.65, 0.72, 41.85], [1.72, 5.22, 41.85], [5.36, 4.47, 41.44], [2.44, 1.47, 41.44], [0.23, 2.22, 41.04], [3.15, 3.72, 41.04], [3.23, 0.72, 39.34], [0.3, 5.22, 39.34], [3.94, 4.47, 38.93], [1.02, 1.47, 38.93], [4.66, 2.22, 38.52], [1.73, 3.72, 38.52], [1.81, 0.72, 36.82], [4.73, 5.22, 36.82], [2.52, 4.47, 36.41], [5.45, 1.47, 36.42], [3.24, 2.22, 36.01], [0.31, 3.72, 36.01], [0.39, 0.72, 34.31], [3.31, 5.22, 34.31], [1.1, 4.47, 33.9], [4.03, 1.47, 33.9], [1.82, 2.22, 33.5], [4.74, 3.72, 33.49], [4.82, 0.72, 31.79], [1.89, 5.22, 31.79], [5.53, 4.47, 31.39], [2.61, 1.47, 31.39], [0.4, 2.22, 30.98], [3.32, 3.72, 30.98], [3.36, 0.69, 29.28], [0.44, 5.26, 29.31], [4.09, 4.48, 28.86], [1.17, 1.45, 28.9], [4.78, 2.21, 28.46], [1.86, 3.71, 28.46], [1.98, 0.74, 26.72], [4.86, 5.29, 26.73], [2.68, 4.49, 26.39], [5.62, 1.53, 26.45], [3.37, 2.19, 25.88], [0.51, 3.71, 26.31]], "largest_force_eV_per_A": 0.069}, "notes_on_the_results": {"warnings": ["The slab of RuP₂ carries a field, by which its levels are put 0.21 eV lower at the interface than in its middle. The values are less sure for that.", "Alone, the slab of RuP₂ has states deep in its gap, as a face that isn't fully reconstructed does. Its bare levels, the dipole and the work may therefore be far from a real surface's, and so may the line-up where the crystals hardly bond.", "The joined cell has next to no gap in r²SCAN, so the offsets depend on how the states there are filled."]}, "run_times": ["structure search with the learned potential PET-MAD and D3 (78 atoms): 156 s on 16 vCPUs (AMD EPYC).", "r²SCAN+rVV10 potentials and edges of a bulk crystal in our DFT code, 2 runs (6 atoms): 6 s each on 16 vCPUs (AMD EPYC).", "HSE06 band edges of a bulk crystal in our DFT code, 2 runs (6 atoms): 5 to 11 s each on 16 vCPUs (AMD EPYC).", "r²SCAN+rVV10 relaxation of a slab in our DFT code, 3 runs (24 to 78 atoms): 46 to 733 s each on 16 vCPUs (AMD EPYC, Intel Xeon).", "r²SCAN+rVV10 single point of a slab in our DFT code, 3 runs (24 to 78 atoms): 12 to 83 s each on 16 vCPUs (AMD EPYC)."]}